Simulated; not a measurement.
{"property": "segregation of a dopant, solute or vacancy to a planar fault", "host": "ZnO", "host_structure": "wurtzite", "fault": "inversion domain boundary of the type IDB* on (1 0 -1 0)", "guest": "Br on a site of O, at a charge of +1", "series": ["Guests on sites of O at the inversion domain boundary of the type IDB* on (1 0 -1 0) in wurtzite ZnO"], "definition": "A segregation energy is that of the cell with the guest at a site, less that with it at the reference, 7.5 Å from the fault's middle. A negative one means that the fault binds the guest. The two elements change places across the boundary, and one side is shifted by c/2, so that as built no like atoms bond. The cell has a uniform background of opposite charge, and no free carriers. The record is for this charge alone, which needn't be the stable one.", "method": "r²SCAN, with plane waves and PAW, in a fixed periodic cell of 288 sites, in which the faults lie 17 Å apart and the guest 9.7 Å from its images. The learned potential PET-MAD, which knows no charge, relaxed 24 starts, with the guest or its neighbours pushed off each site. r²SCAN relaxed every atom, from each ideal site, shaken and without symmetry. The plane waves faded out smoothly about a cutoff of 540 eV, with Gaussian smearing of 0.01 eV, and energies are taken to zero width. The k-mesh was 2×2×1, shifted off Γ. The DFT code's search for lower electronic states ran on each final structure, and included magnetic ones. HSE06 and PBEsol repeated the main sites as single points on r²SCAN's structures, at 510 and 510 eV. The structures were scaled by 0.999 for PBEsol, which brings the pure host to that functional's own volume. There is no spin–orbit coupling, and no vibration or temperature. Neighbours are listed out to 2.40 Å, or to 1.22 times the nearest one's distance if that is more.", "known_errors": "No segregation energy has been checked against a measurement. Wider or longer cells moved ten guests' energies by 0.003 eV (3%) on average, and at most by 0.019. A search with about three times the starts, and harder shakes, changed one of 32 cases drawn at random by over 0.01 eV: an interstitial H, by 0.08. None of those guests had a lone pair.", "segregation_energy_on_the_site_nearest_the_fault's_middle_eV": {"r2SCAN": -0.069, "HSE06": -0.042, "PBEsol": -0.057}, "agreement": "The methods agree on the sign. They span 0.027, or 48% of their mean size.", "sites": [{"height_ang": -0.98, "segregation_energy_eV": {"r2SCAN": -0.069, "HSE06": -0.042, "PBEsol": -0.057}, "r2SCAN": {"without_the_guest": {"neighbours_ang": "2 Zn at 1.952, 1 Zn at 1.969, 1 Zn at 2.029", "bader_charge_e": -1.3}, "neighbours_ang": "2 Zn at 2.428, 1 Zn at 2.461, 1 Zn at 2.654", "move_off_the_site_ang": 0.15, "bader_charge_e": -0.57, "gap_on_a_mesh_that_misses_the_band_edges_eV": 1.75}}, {"height_ang": -1.9, "segregation_energy_eV": {"r2SCAN": 0.139, "HSE06": 0.155, "PBEsol": 0.13}, "r2SCAN": {"without_the_guest": {"neighbours_ang": "2 Zn at 1.951, 1 Zn at 1.976, 1 Zn at 1.981", "bader_charge_e": -1.29}, "neighbours_ang": "2 Zn at 2.424, 1 Zn at 2.493, 1 Zn at 2.507", "move_off_the_site_ang": 0.07, "bader_charge_e": -0.55, "gap_on_a_mesh_that_misses_the_band_edges_eV": 1.74}}, {"height_ang": -3.77, "segregation_energy_eV": {"r2SCAN": -0.055}, "r2SCAN": {"without_the_guest": {"neighbours_ang": "2 Zn at 1.969, 2 Zn at 1.977", "bader_charge_e": -1.29}, "neighbours_ang": "2 Zn at 2.451, 1 Zn at 2.499, 1 Zn at 2.506", "move_off_the_site_ang": 0.06, "bader_charge_e": -0.56, "gap_on_a_mesh_that_misses_the_band_edges_eV": 1.76}}, {"height_ang": -4.7, "segregation_energy_eV": {"r2SCAN": 0.02}, "r2SCAN": {"without_the_guest": {"neighbours_ang": "3 Zn at 1.970, 1 Zn at 1.979", "bader_charge_e": -1.29}, "neighbours_ang": "2 Zn at 2.451, 1 Zn at 2.477, 1 Zn at 2.501", "move_off_the_site_ang": 0.05, "bader_charge_e": -0.56, "gap_on_a_mesh_that_misses_the_band_edges_eV": 1.76}}, {"height_ang": -6.57, "segregation_energy_eV": {"r2SCAN": -0.01}, "r2SCAN": {"without_the_guest": {"neighbours_ang": "3 Zn at 1.971, 1 Zn at 1.978", "bader_charge_e": -1.29}, "neighbours_ang": "2 Zn at 2.453, 1 Zn at 2.478, 1 Zn at 2.501", "move_off_the_site_ang": 0.04, "bader_charge_e": -0.56, "gap_on_a_mesh_that_misses_the_band_edges_eV": 1.78}}, {"height_ang": -7.5, "role": "the reference", "stands_at_eV": 0.0, "r2SCAN": {"without_the_guest": {"neighbours_ang": "3 Zn at 1.970, 1 Zn at 1.979", "bader_charge_e": -1.29}, "neighbours_ang": "2 Zn at 2.452, 1 Zn at 2.476, 1 Zn at 2.501", "move_off_the_site_ang": 0.04, "bader_charge_e": -0.56, "gap_on_a_mesh_that_misses_the_band_edges_eV": 1.78}}], "clean_fault_r2SCAN": {"energy_mJ_per_m2": 167, "expansion_along_the_normal_ang": 0.059, "volume_for_each_site_ang3": 11.85}, "perfect_crystal_r2SCAN": {"space_group": "P6_3mc (186)", "unstrained_cell_to_which_the_indices_refer": {"a_ang": 3.236, "b_ang": 3.236, "c_ang": 5.212, "alpha": 90.0, "beta": 90.0, "gamma": 120.0}, "bulk_modulus_at_fixed_shape_and_sites_GPa": 150, "unstrained_gap_eV": 1.26}, "structures_r2SCAN": {"about": "The atoms are those nearest the guest, in Å from it, with z along the fault's normal.", "cell_ang": [[9.707, 0.0, 0.0], [0.0, 10.423, 0.0], [0.0, 0.0, 33.743]], "at_a_height_of_-0.98_ang": ["Br 0.000 0.000 0.000", "Zn -1.986 -0.676 -1.223", "Zn 1.986 -0.676 -1.223", "Zn 0.000 0.440 2.421", "Zn 0.000 2.653 0.066", "O 0.000 2.359 1.987", "Zn 0.000 -3.098 -0.107", "O -1.653 -2.584 -1.049", "O 1.653 -2.584 -1.049", "O 3.269 0.129 -0.050", "O -3.269 0.129 -0.050", "O 1.657 0.121 -2.934", "O -1.658 0.121 -2.933", "O -1.624 2.793 -0.979", "O 1.624 2.793 -0.979", "O -1.650 -0.381 2.928", "O 1.649 -0.381 2.928", "O 0.000 -2.993 1.858"], "at_the_reference": ["Br 0.000 0.000 0.000", "Zn 1.963 -0.847 1.201", "Zn -1.963 -0.847 1.201", "Zn 0.000 -0.853 -2.324", "Zn 0.000 2.501 0.028", "O 0.000 2.651 -1.896", "O 3.267 -0.041 0.026", "O -3.267 -0.041 0.026", "Zn 0.000 -3.275 0.024", "O -1.660 2.655 1.002", "O 1.660 2.655 1.002", "O 1.653 -0.041 -2.869", "O -1.654 -0.041 -2.868", "O 0.000 -2.741 -1.886", "O 1.646 -2.744 0.996", "O 1.660 -0.032 2.911", "O -1.646 -2.744 0.996", "O -1.659 -0.032 2.911"]}, "run_times": ["r²SCAN relaxation of the perfect crystal, in the DFT code (4 atoms): 13 s on 8 vCPUs (AMD EPYC).", "a search of a boundary's structures on the learned potential PET-MAD (48 atoms): 48 s on 16 vCPUs (Intel Xeon).", "r²SCAN relaxation of a fault, with single points of it and of the perfect crystal, in the DFT code (48 atoms): 242 s on 16 vCPUs (AMD EPYC).", "a search of a guest's sites and forms on the learned potential PET-MAD (288 atoms): 315 s on 16 vCPUs (Intel Xeon).", "r²SCAN runs of the wide cell without a guest, in the DFT code, 2 runs (288 atoms): 60 to 182 s each on 16 vCPUs (AMD EPYC, Intel Xeon).", "r²SCAN relaxation and single point of a guest at one site, in the DFT code, 6 runs (288 atoms): 833 to 1,979 s each on 16 vCPUs (AMD EPYC, Intel Xeon).", "HSE06 single points on r²SCAN's structures, in the DFT code (288 atoms): 115 s on one H100.", "PBEsol search for the perfect crystal's volume, in the DFT code (4 atoms): 4 s on 8 vCPUs (AMD EPYC).", "PBEsol single points on r²SCAN's structures, in the DFT code, 3 runs (288 atoms): 516 to 692 s each on 16 vCPUs (AMD EPYC 9755)."]}